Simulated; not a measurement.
{"formula": "Sr2Pt8Ge", "space_group": "Amm2", "property": "plasma frequency and Fermi velocity", "method": {"name": "r²SCAN", "program": "The DFT code and BoltzTraP2 26.3.1", "known_error": "In our tests on 28 metals, its plasma frequencies missed the measured ones by 13% in the median and were mostly too high, most of all in the magnets Fe and FeSn, at 1.7 and 2.6 times the measured."}, "notes": ["BoltzTraP2 interpolated the bands from 1187 irreducible k-points. The sums over the Fermi surface are at 300 K, without spin–orbit coupling. The plasma frequency is Drude's, unscreened. All electrons are taken to have one mean free path λ, which isn't calculated. Correlations that make electrons heavier are left out."], "structure": {"cell": {"a": 4.245, "b": 17.885, "c": 5.524}, "sites": [["Sr", "4d", 0, 0.1217, 0], ["Pt", "2a", 0, 0, 0.4974], ["Pt", "2b", 0.5, 0, 0.1614], ["Pt", "4d", 0, 0.2017, 0.4979], ["Pt", "4e", 0.5, 0.1131, 0.4968], ["Pt", "4e", 0.5, 0.2496, 0.7469], ["Ge", "2b", 0.5, 0, 0.7379]], "relaxed_in": "r²SCAN", "starting_structure": "a guess, made by putting other elements into another crystal's structure, and relaxing or resizing it with learned potentials"}, "values": {"plasma_frequency_eV": 3.46, "rms_fermi_velocity_1e5_m_per_s": 4.26, "resistivity_times_mean_free_path_1e-16_ohm_m2": 18.9, "lowest_plasma_frequency_eV": 3.08, "highest_plasma_frequency_eV": 4.01, "resistivity_times_mean_free_path_along_best_axis_1e-16_ohm_m2": 15.0, "resistivity_times_mean_free_path_along_worst_axis_1e-16_ohm_m2": 23.9}, "ground_state": {"method": "r²SCAN", "program": "dft", "energy_above_hull_meV_per_atom": 0, "magnetic_order": "none"}, "notes_on_the_results": {"notes": ["The plasma frequency is 4.01 eV along a, 3.21 along c and 3.08 along b, with a root mean square of 3.46. On their own k-mesh, these sums have 0.48 states per eV and atom at the Fermi level.", "The resistivity times λ is 15.0 × 10⁻¹⁶ Ω m² along a, 19.9 along c and 23.9 along b, with a harmonic mean of 18.9."]}, "run_times": {"this_property": ["r²SCAN single point with band energies, 8 runs (11 atoms, 240 k-points): from 16 s (bands at 70 k-points) to 51 s (bands at 320 k-points) on 16 vCPUs (AMD EPYC), summing to 4.5 min.", "BoltzTraP2, band interpolation and Boltzmann transport, 4 runs (11 atoms, 7 bands): from 3 s (70 irreducible k-points) to 10 s (1,187 irreducible k-points) on 4 vCPUs (AMD EPYC), summing to 21 s.", "Together these used 74 vCPU-minutes."]}}